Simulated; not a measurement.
{"material": "P3₁21 Te(10-10) on P2₁2₁2 As₂SO₆(001)", "family": "junctions of semiconductors and insulators", "design": {"substrate": "As2SO6", "film": "Te", "fit": 1}, "method": "One abrupt interface between two stoichiometric slabs in vacuum, at 0 K, with the film strained to the substrate. Each crystal was relaxed beforehand in r²SCAN+rVV10 in VASP. The learned potential PET-MAD ranked its faces and endings, and with D3 chose the arrangement, and but for a ferromagnet set the film's thinning and inner displacements and each slab's far face, which DFT holds as they are. r²SCAN+rVV10 in our DFT code (PAW, 480 eV, dipole correction) relaxed up to 6 Å on each side of the interface, and the same atoms of each slab alone, for up to three pairs of endings. The values are those of the pair with the highest work of separation less what its two cuts cost in the potential. Band edges are those of the unstrained bulk crystals in HSE06, plus any spin–orbit shift from r²SCAN in VASP, lined up by the atoms' potentials in each slab's middle, and followed to the interface along any field there.", "check_against_measurements": {"summary": "The valence offsets were compared with published measurements on 103 pairs, whatever face was measured, and the conduction offsets on 40, many of them derived from measured gaps. They were 0.91 and 0.93 eV off (root mean square). Half of the valence offsets were within 0.38 eV, but 19 missed by over 1 eV, and the worst by 3.9 eV. Sorted afterwards, those with a face that is said to be made neutral by a partly filled plane, or with a warning of a field, did no better than predicting no change, and those with a gap of over 6 eV were about 1.2 eV off. The work and the dipole are unchecked. About a fifth of the library was added after this comparison: most of its magnets, ordered alloys and semimetals, every crystal of over 24 atoms, and those with Pr, Nd or a noble gas.", "properties": {"valence offset": {"bar": "missed, with a mean error in a change of 0.92 eV, against a bar of 0.35 and 1.76 for predicting no change", "least_change_taken_as_resolved": "0.95 eV"}, "conduction offset": {"bar": "missed, with a mean error in a change of 0.70 eV, against a bar of 0.35 and 1.42 for predicting no change", "least_change_taken_as_resolved": "0.95 eV"}}}, "warnings": ["Nothing tests whether the two crystals would react, or whether this interface could be grown. Other faces, endings or oxygen contents can give very different values."], "substrate": {"formula": "As2SO6", "space_group": "P2_12_12", "lattice_lengths_A": [4.614, 11.477, 4.665], "face": "(001)", "cells_in_the_ending": 1, "outer_planes_before_relaxing": "O₂, As₂S at 0.8 Å, O₂ at 1.1 Å, O₄ at 1.7 Å", "hse06_gap_eV": 5.72, "spin_orbit_coupling_included": true, "bare_ionisation_energy_eV": 7.87, "bare_electron_affinity_eV": 2.15}, "film": {"formula": "Te", "space_group": "P3_121", "lattice_lengths_A": [4.467, 4.467, 5.95], "face": "(10-10)", "cells_in_the_ending": 1, "outer_planes_before_relaxing": "Te, Te at 1.0 Å, Te at 2.1 Å", "hse06_gap_eV": 0.41, "spin_orbit_coupling_included": true, "bare_ionisation_energy_eV": 4.68, "bare_electron_affinity_eV": 4.27}, "fit": "2 cells of Te(10-10) on 1 of As₂SO₆(001), with [1-210] along [100], in 53.0 Å² and 108 atoms; the film is strained by +3.3% and −3.6% in the plane and +0.8% along its normal", "values": {"valence_offset_eV": 3.18, "conduction_offset_eV": -2.13, "work_of_separation_J_per_m2": 0.22, "shortest_distance_across_A": 3.17, "interface_dipole_eV": -0.01, "alignment": "straddling (type I), with the lower conduction edge in Te and the higher valence edge in Te"}, "standard_errors": {}, "definitions": {"valence_offset_eV": "The film's valence edge less the substrate's.", "conduction_offset_eV": "The film's conduction edge less the substrate's.", "work_of_separation_J_per_m2": "The energy to part the interface into two relaxed slabs, with the film still strained.", "shortest_distance_across_A": "The shortest distance between an atom of the substrate and one of the film.", "interface_dipole_eV": "How far joining raises the film's levels against the substrate's, from where a common vacuum level puts them."}, "search": ["the learned potential PET-MAD, with D3's dispersion, relaxed 32 placings, and has a work of separation of 0.25 J/m² for this one", "As₂SO₆ ends, before relaxing and in one cell of its face, in O₂, As₂S at 0.8 Å, O₂ at 1.1 Å, O₄ at 1.7 Å", "Te ends, before relaxing and in one cell of its face, in Te, Te at 1.0 Å, Te at 2.1 Å"], "other_endings": [], "bonding": "shortest distance across 3.17 Å (Te–O, the film's atom first); contacts within 1.17 times their covalent radii and 0.7 Å of both atoms' shortest: none", "structure": {"cell_A": [[4.614, 0.0, 0.0], [0.0, 11.477, 0.0], [0.0, 0.0, 56.0]], "symbols": "O O S As As O O O O O O O O As As S O O O O S As As O O O O O O O O As As S O O O O S As As O O O O O O O O As As S O O O O S As As O O O O O O O O As As S O O Te Te Te Te Te Te Te Te Te Te Te Te Te Te Te Te Te Te Te Te Te Te Te Te Te Te Te Te Te Te Te Te Te Te Te Te", "substrate_atoms": 72, "positions_from_the_learned_potential_A": [[2.85, 4.64, 7.28], [1.69, 6.8, 7.28], [2.29, 5.74, 8.03], [3.34, 2.29, 8.07], [1.27, 9.22, 8.07], [0.4, 2.79, 8.34], [4.21, 8.74, 8.33], [3.41, 6.27, 8.95], [1.24, 5.24, 9.04], [1.09, 10.94, 8.92], [3.56, 0.54, 8.89], [2.7, 2.99, 9.58], [1.91, 8.48, 9.56], [1.04, 3.54, 9.85], [3.58, 7.93, 9.82], [0.0, 0.01, 9.85], [0.57, 1.08, 10.64], [4.02, 10.43, 10.64], [2.89, 4.67, 11.95], [1.73, 6.8, 11.95], [2.31, 5.74, 12.73], [3.38, 2.21, 12.79], [1.23, 9.27, 12.79], [0.43, 2.75, 13.07], [4.18, 8.73, 13.07], [3.38, 6.26, 13.67], [1.23, 5.21, 13.67], [1.08, 10.95, 13.69], [3.54, 0.53, 13.69], [2.74, 2.99, 14.29], [1.87, 8.48, 14.29], [1.08, 3.53, 14.56], [3.54, 7.95, 14.56], [0.0, 0.0, 14.63], [0.58, 1.07, 15.41], [4.04, 10.41, 15.41], [2.88, 4.67, 16.61], [1.73, 6.81, 16.61], [2.31, 5.74, 17.39], [3.38, 2.21, 17.46], [1.23, 9.27, 17.46], [0.43, 2.75, 17.74], [4.18, 8.73, 17.74], [3.38, 6.26, 18.33], [1.23, 5.21, 18.33], [1.08, 10.95, 18.36], [3.54, 0.53, 18.36], [2.74, 2.99, 18.95], [1.87, 8.48, 18.95], [1.08, 3.53, 19.23], [3.54, 7.95, 19.23], [0.0, 0.0, 19.3], [0.58, 1.07, 20.08], [4.03, 10.41, 20.08], [2.88, 4.65, 21.45], [1.72, 6.77, 21.45], [2.32, 5.72, 22.24], [3.35, 2.23, 22.2], [1.33, 9.23, 22.15], [0.4, 2.78, 22.47], [4.28, 8.7, 22.44], [3.42, 6.27, 23.14], [1.27, 5.2, 23.22], [1.12, 10.96, 22.92], [3.57, 0.52, 23.04], [2.71, 2.95, 23.73], [1.98, 8.54, 23.69], [1.04, 3.45, 24.0], [3.64, 8.01, 23.95], [0.08, 11.47, 23.91], [0.67, 1.06, 24.68], [4.17, 10.37, 24.7], [0.28, 3.91, 48.72], [3.19, 1.95, 47.8], [0.36, 0.06, 46.64], [2.66, 3.83, 44.75], [0.85, 1.92, 43.73], [2.68, 0.01, 42.67], [0.37, 3.83, 40.87], [3.15, 1.92, 39.83], [0.37, 0.01, 38.77], [2.68, 3.83, 36.97], [0.85, 1.92, 35.93], [2.68, 0.01, 34.87], [0.37, 3.83, 33.07], [3.15, 1.92, 32.04], [0.37, 0.01, 30.98], [2.61, 3.8, 29.18], [0.79, 1.91, 28.1], [2.5, 11.47, 27.09], [0.28, 9.65, 48.72], [3.19, 7.69, 47.8], [0.36, 5.8, 46.64], [2.66, 9.57, 44.75], [0.85, 7.66, 43.73], [2.68, 5.75, 42.67], [0.37, 9.57, 40.87], [3.15, 7.66, 39.83], [0.37, 5.75, 38.77], [2.68, 9.57, 36.97], [0.85, 7.66, 35.93], [2.68, 5.75, 34.87], [0.37, 9.57, 33.07], [3.15, 7.66, 32.04], [0.36, 5.76, 30.99], [2.67, 9.57, 29.11], [0.87, 7.66, 27.98], [2.57, 5.67, 27.08]], "relaxed_positions_A": [[2.85, 4.64, 7.28], [1.69, 6.8, 7.28], [2.29, 5.74, 8.03], [3.34, 2.29, 8.07], [1.27, 9.22, 8.07], [0.4, 2.79, 8.34], [4.21, 8.74, 8.33], [3.41, 6.27, 8.95], [1.24, 5.24, 9.04], [1.09, 10.94, 8.92], [3.56, 0.54, 8.89], [2.7, 2.99, 9.58], [1.91, 8.48, 9.56], [1.04, 3.54, 9.85], [3.58, 7.93, 9.82], [0.0, 0.01, 9.85], [0.57, 1.08, 10.64], [4.02, 10.43, 10.64], [2.89, 4.67, 11.95], [1.73, 6.8, 11.95], [2.31, 5.74, 12.73], [3.38, 2.21, 12.79], [1.23, 9.27, 12.79], [0.43, 2.75, 13.07], [4.18, 8.73, 13.07], [3.38, 6.26, 13.67], [1.23, 5.21, 13.67], [1.08, 10.95, 13.69], [3.54, 0.53, 13.69], [2.74, 2.99, 14.29], [1.87, 8.48, 14.29], [1.08, 3.53, 14.56], [3.54, 7.95, 14.56], [0.0, 0.0, 14.63], [0.58, 1.07, 15.41], [4.04, 10.41, 15.41], [2.88, 4.67, 16.61], [1.73, 6.81, 16.61], [2.31, 5.74, 17.39], [3.38, 2.21, 17.46], [1.23, 9.27, 17.46], [0.43, 2.75, 17.74], [4.18, 8.73, 17.74], [3.38, 6.26, 18.33], [1.23, 5.21, 18.33], [1.08, 10.95, 18.36], [3.54, 0.53, 18.36], [2.74, 2.99, 18.95], [1.87, 8.48, 18.95], [1.08, 3.53, 19.23], [3.54, 7.95, 19.23], [0.0, 0.0, 19.3], [0.58, 1.07, 20.07], [4.04, 10.4, 20.08], [2.9, 4.66, 21.4], [1.74, 6.78, 21.39], [2.33, 5.73, 22.19], [3.37, 2.23, 22.18], [1.32, 9.22, 22.12], [0.42, 2.79, 22.45], [4.28, 8.68, 22.41], [3.42, 6.27, 23.11], [1.27, 5.21, 23.16], [1.12, 10.95, 22.86], [3.57, 0.52, 23.0], [2.73, 2.95, 23.71], [1.97, 8.55, 23.66], [1.07, 3.47, 23.98], [3.63, 8.01, 23.93], [0.09, 11.46, 23.87], [0.69, 1.06, 24.63], [4.18, 10.36, 24.65], [0.26, 3.91, 48.67], [3.17, 1.96, 47.74], [0.34, 0.07, 46.59], [2.65, 3.84, 44.7], [0.83, 1.93, 43.68], [2.66, 0.02, 42.62], [0.36, 3.83, 40.82], [3.14, 1.93, 39.78], [0.35, 0.02, 38.72], [2.66, 3.83, 36.92], [0.83, 1.93, 35.88], [2.66, 0.02, 34.82], [0.36, 3.83, 33.02], [3.14, 1.93, 31.98], [0.34, 0.01, 30.93], [2.6, 3.83, 29.09], [0.77, 1.93, 28.07], [2.52, 11.49, 27.1], [0.26, 9.65, 48.67], [3.17, 7.69, 47.74], [0.34, 5.8, 46.59], [2.65, 9.58, 44.7], [0.83, 7.66, 43.68], [2.66, 5.75, 42.62], [0.36, 9.57, 40.82], [3.14, 7.66, 39.78], [0.35, 5.75, 38.72], [2.66, 9.57, 36.92], [0.83, 7.66, 35.88], [2.66, 5.75, 34.82], [0.36, 9.57, 33.02], [3.14, 7.66, 31.98], [0.34, 5.76, 30.94], [2.64, 9.56, 29.09], [0.84, 7.68, 27.94], [2.54, 5.69, 26.98]], "largest_force_eV_per_A": 0.152}, "run_times": ["structure search with the learned potential PET-MAD and D3 (108 atoms): 465 s on 16 vCPUs (AMD EPYC).", "r²SCAN+rVV10 potentials and edges of a bulk crystal in our DFT code, 2 runs (3 to 18 atoms): 4 to 10 s each on 16 vCPUs (AMD EPYC, Intel Xeon).", "HSE06 band edges of a bulk crystal in our DFT code, 2 runs (3 to 18 atoms): 7 to 16 s each on 16 vCPUs (AMD EPYC).", "r²SCAN+rVV10 relaxation of a slab in our DFT code, 3 runs (36 to 108 atoms): 68 to 764 s each on 16 vCPUs (AMD EPYC, Intel Xeon).", "r²SCAN+rVV10 single point of a slab in our DFT code, 3 runs (36 to 108 atoms): 19 to 178 s each on 16 vCPUs (AMD EPYC, Intel Xeon)."]}